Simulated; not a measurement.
{"film": "amorphous In–Ga–Zn oxide (In:Ga:Zn = 2:1:1)", "defect": "an oxygen vacancy", "series": "Oxygen vacancies in amorphous In–Ga–Zn oxide (In:Ga:Zn = 2:1:1), from site to site", "method": "Plane-wave PAW DFT in our DFT code, at the one k-point (¼, ¼, ¼) and at the film's own fixed lattice. r²SCAN found the structures, with the middle of a smooth cutoff at 330 eV in the searches and then at 540 eV. HSE06, DD-PBE0 and HISS are single points at those structures, at 510 eV. DD-PBE0 has 1/ε∞ = 0.267 of exact exchange, by the film's calculated ε∞, and HISS is a double range-separated hybrid. An even number of electrons was relaxed without spin, and then tested for a lower magnetic state in r²SCAN, but in the hybrids only at saddles with a narrow gap. \"HSE06, relaxed\" is no single point, but has each structure converged again in HSE06. At each charge DFT relaxed starting structures about the site, and for a full shell that stayed there a learned potential proposed more. The lowest form at the site was taken, which needn't be the lowest in the cell. Where hops were searched, it then settled, step by step, into any lower minimum that it reaches with its electrons kept, either over less than 0.2 eV or, if that minimum is no hop away, by a way no higher than its lowest hop. Values are for the settled form unless they say otherwise. A vacancy lies at that O site of the perfect film which is left over when all O are matched to those by the least movement, so it can move while trapped electrons stay on some of the same metals. An ionised one often settles at another site, and its main level then includes that move. Annealing, which wasn't done, would let an ionised one find lower sites and the glass close up further about it, and so raise its levels. A hop moves an O or H by over 1.5 Å to another site, or changes what an H is bonded to. It keeps any trapped electrons at every minimum and saddle on its way, and in r²SCAN has a barrier back of at least 0.15 eV. Its barrier is r²SCAN's highest saddle over the start, with no zero-point energy or correction for images. Where it has several, those within 0.1 eV of that one were tested too, and some lower ones, as where its prefactor is large. Its rate adds the waiting time over any of them that lengthens the wait by a quarter or more in some method. An untested one may still be the slowest. A rate is along that one way, and counts no time in any minimum but the start. A hop's end may fall further. A single hop may be undone, so these aren't the activation energies of diffusion. Climbing-image nudged elastic bands (NEBs) ran towards the likeliest neighbouring minima. A saddle was sought at each hump, and any that converged was relaxed down both sides, until saddles, or NEBs with no hump, joined the two ends, or a few rounds had run. The lowest hops found are given, with each sort of end in turn. Rates are from harmonic transition-state theory with quantum modes and no thermal expansion, times Skodje and Truhlar's tunnelling factor for a parabolic barrier. A prefactor is one saddle's rate divided by exp(−barrier/kT), so it includes the zero-point energy, which the barrier leaves out. Every method's rate has r²SCAN's prefactor, in which any other mode within 15 cm⁻¹ of zero counts as 15. The modes are the whole cell's, at the lower cutoff. Structures and charges are r²SCAN's. In, Ga and Zn count as bonded to O within 2.65, 2.35 and 2.5 Å, and to H within 2.45, 2.2 and 2.25. A bond to O is broken or made if it passes that by 0.15 Å on both sides. Coordinates are in Å from the O, the vacant site, the H or the middle of two H.", "film's_making": "The film is modelled by 8 cubic, periodic and stoichiometric cells of 171 atoms, with no surface and no hydrogen of their own. A learned potential cooled each from a melt, at 10 K/ps from 1,900 to 700 K, at no pressure. r²SCAN relaxed the cells to zero pressure, though a cube keeps a shear stress of about 1 GPa, and aged them: it put a vacancy (neutral, and +2) or a proton at each O, or a hydride beside each metal atom, relaxed, undid that and relaxed again, and kept any form that was over 0.04 eV lower with no O–O or metal–metal bond. A wider search can still find lower ones. A sputtered or ALD film isn't made so, and its structure may differ.", "known_errors": "At 34 sites r²SCAN's search was repeated with twice the effort and another seed. Of their 50 lowest barriers, 37 stayed within 0.05 eV. The rest moved by a median of 24%, and three several-fold, mostly as the defect began in another form. At the full cutoff and with opposite finite differences, 12 hops' r²SCAN prefactors moved by 0.08 of a decade (root mean square; 20%), but the harmonic approximation itself wasn't tested. Converged again in cells eight times as large, in r²SCAN at the lower cutoff, 61 barriers moved by 0.10 eV (root mean square; 12% of their mean), and most where the defect rearranges the film widely. Nine more had saddles whose filled level lay over r²SCAN's conduction edge or within 0.3 eV of it, and at least four of those ionised. Even with their electrons kept at the defect, the nine fell by 25% on average (17% in HSE06 at those structures), and two by over 75%. At the same structures, 31 r²SCAN barriers differed in VASP by 0.05 eV (root mean square; 6%). Against the RPA at the same structures, 36 barriers of defects with H were on average 12% lower in r²SCAN, and 7 to 8% in HSE06 and DD-PBE0, while HISS's scattered by 12%. For 24 of bare vacancies, the root mean square difference was 5% in HSE06 and DD-PBE0, 10% in r²SCAN and 14% in HISS. ", "lab_check": "We found no measured barrier or rate that is known to be this defect's, so these values are unchecked. Models of films' anneals and transistors' drift that were built on like calculations have missed their tests against measurements.", "cell": {"atoms": "In36 Ga18 Zn18 O99", "side_Å": 13.11, "film's_density_g/cm³": 6.1}, "site": "cell 7, site 149 (In3Zn), an O that was chosen at random, apart from its cell's others", "charges": [{"charge": "+2", "start": {"vacant_O_site_in_the_perfect_film": {"its_metals_(and_how_many_O_each_has)": "Zn at 1.99 Å (4 O), In at 2.09 Å (5 O), In at 2.16 Å (5 O), In at 2.34 Å (6 O)", "Bader_charge_e": -1.29, "electron's_potential_energy_over_the_mean_at_O_eV": 0.42}}, "search": "11 relaxations at neighbouring places, 18 NEBs and 14 saddles", "hops": [{"hop": "the vacancy moves", "saddles_on_the_way": 1, "film's_change": {"furthest_move": "O by 2.23 Å", "move_over_0.5_Å": "3 O, 1 Zn and 1 In", "bonds_broken": "4 In–O and 2 Zn–O", "bonds_made": "5 In–O and 1 Zn–O"}, "saddle": {"its_unstable_mode_moves_most": "O", "moving_O's_metals": "In at 2.14 Å (5 O), In at 2.41 Å (5 O), In at 2.44 Å (6 O), In at 2.47 Å (5 O), In at 2.63 Å (6 O)", "atoms_within_3.5_Å_of_the_moving_O_xyz": "O 0.00 0.00 0.00; In -0.75 -0.27 1.98; In -0.46 -2.26 -0.69; In 2.21 -0.73 0.73; In -2.13 0.59 -1.10; In 1.75 1.56 -1.20; O -2.67 -0.44 0.69; O 1.31 -2.55 0.40; O -1.71 -1.27 -1.99; O 2.52 -0.42 -1.52; O 1.30 -0.24 2.76; O 2.67 1.37 0.87; O 1.05 1.18 -3.12", "imaginary_wavenumber_cm⁻¹": 50}, "end": {"metals_about_the_emptied_site": "In3"}, "end_over_the_start_eV": {"r²SCAN": 0.23, "HSE06": 0.22, "DD-PBE0": 0.22, "HISS": 0.17, "HSE06, relaxed": 0.19}, "barrier_eV": {"r²SCAN": 0.47, "HSE06": 0.51, "DD-PBE0": 0.52, "HISS": 0.55, "HSE06, relaxed": 0.49}, "barrier's_range_across_methods": {"eV": 0.08, "percent_of_their_mean": 15}, "repeats": [{"method": "Exact exchange with RPA correlation in our DFT code, on r²SCAN's orbitals, with a screening cutoff of 200 eV and at the same k-point and structures. The program warns of so coarse a mesh, but in one InGaZnO₄ cell a 2×2×2 one moved a level and two barriers by under 0.01 eV (about 1% of a barrier).", "barrier_eV": 0.59}, {"method": "r²SCAN in VASP 6.6.1, with its usual PAW potentials (In_d, Ga_d, Zn, O and H), at 600 eV and at the same k-point and structures. Where a filled level lies within 0.5 eV of the conduction edge, the lower of a singlet and a triplet is taken. A charged cell's PBEsol start warns of BRMIX, as it begins from neutral atoms.", "barrier_eV": 0.49}], "zero-point_change_eV": 0.0, "rates": {"100 °C": {"prefactor_THz": 6.3, "log10_of_the_rate_per_second": {"r²SCAN": 6.4, "HSE06": 5.9, "DD-PBE0": 5.8, "HISS": 5.4, "HSE06, relaxed": 6.2}, "range_in_decades": 1.0}, "250 °C": {"prefactor_THz": 6.7, "log10_of_the_rate_per_second": {"r²SCAN": 8.3, "HSE06": 7.9, "DD-PBE0": 7.8, "HISS": 7.5, "HSE06, relaxed": 8.1}, "range_in_decades": 0.7}, "400 °C": {"prefactor_THz": 6.9, "log10_of_the_rate_per_second": {"r²SCAN": 9.3, "HSE06": 9.0, "DD-PBE0": 9.0, "HISS": 8.7, "HSE06, relaxed": 9.2}, "range_in_decades": 0.6}}}, {"hop": "the vacancy moves", "saddles_on_the_way": 2, "film's_change": {"furthest_move": "O by 2.65 Å", "move_over_0.5_Å": "5 O, 3 Zn and 3 In", "bonds_broken": "5 In–O and 3 Zn–O", "bonds_made": "5 In–O and 3 Zn–O"}, "saddle": {"its_unstable_mode_moves_most": "O", "moving_O's_metals": "Zn at 1.87 Å (4 O), Zn at 1.91 Å (4 O), Zn at 1.98 Å (4 O)", "atoms_within_3.5_Å_of_the_moving_O_xyz": "O 0.00 0.00 0.00; Zn 1.45 0.78 0.89; Zn -1.27 -1.39 -0.34; Zn -1.13 1.23 -1.07; O -2.62 0.03 -0.95; O 2.81 0.49 -0.57; O 0.19 1.63 -2.46; In 2.26 -1.60 -1.13; O 2.21 -0.03 2.48; O -2.16 -2.33 1.05; O 1.54 -0.65 -2.91; O 1.24 2.56 1.97", "imaginary_wavenumber_cm⁻¹": 63}, "end": {"metals_about_the_emptied_site": "InZn2"}, "end_over_the_start_eV": {"r²SCAN": 1.26, "HSE06": 1.4, "DD-PBE0": 1.43, "HISS": 1.63, "HSE06, relaxed": 1.4}, "barrier_eV": {"r²SCAN": 1.47, "HSE06": 1.57, "DD-PBE0": 1.58, "HISS": 1.66, "HSE06, relaxed": 1.58}, "barrier's_range_across_methods": {"eV": 0.19, "percent_of_their_mean": 12}, "zero-point_change_eV": -0.02, "rates": {"100 °C": {"prefactor_THz": 2.4, "log10_of_the_rate_per_second": {"r²SCAN": -7.5, "HSE06": -8.8, "DD-PBE0": -9.0, "HISS": -10.0, "HSE06, relaxed": -8.9}, "range_in_decades": 2.5}, "250 °C": {"prefactor_THz": 2.3, "log10_of_the_rate_per_second": {"r²SCAN": -1.8, "HSE06": -2.8, "DD-PBE0": -2.9, "HISS": -3.6, "HSE06, relaxed": -2.8}, "range_in_decades": 1.8}, "400 °C": {"prefactor_THz": 2.2, "log10_of_the_rate_per_second": {"r²SCAN": 1.3, "HSE06": 0.6, "DD-PBE0": 0.5, "HISS": -0.1, "HSE06, relaxed": 0.5}, "range_in_decades": 1.4}}, "notes": ["In HISS there is little or no barrier back, so the end wouldn't last."]}, {"hop": "the vacancy moves", "saddles_on_the_way": 2, "at_the_highest": "a rearrangement on the way", "film's_change": {"furthest_move": "O by 2.52 Å", "move_over_0.5_Å": "1 O, 1 Zn and 1 Ga", "bonds_broken": "1 In–O, 1 Ga–O and 1 Zn–O", "bonds_made": "1 In–O, 1 Ga–O and 1 Zn–O"}, "saddle": {"its_unstable_mode_moves_most": "Zn", "moving_O's_metals": "In at 2.07 Å (5 O), In at 2.11 Å (5 O), In at 2.41 Å (6 O)", "atoms_within_3.5_Å_of_the_moving_O_xyz": "O 0.00 0.00 0.00; In 2.01 -0.30 0.38; In -0.47 -1.74 -1.10; In 0.01 2.21 0.97; Zn -1.51 0.02 2.21; O -1.96 1.53 0.99; O 1.34 -2.35 -0.21; O 2.05 1.84 0.74; O -2.51 -1.15 -0.90; O 0.11 2.71 -1.21; O 0.05 0.40 3.17; In -3.15 0.79 -0.49", "imaginary_wavenumber_cm⁻¹": 84}, "end": {"metals_about_the_emptied_site": "In2Ga"}, "end_over_the_start_eV": {"r²SCAN": 1.26, "HSE06": 1.42, "DD-PBE0": 1.44, "HISS": 1.64, "HSE06, relaxed": 1.42}, "barrier_eV": {"r²SCAN": 1.48, "HSE06": 1.6, "DD-PBE0": 1.62, "HISS": 1.79, "HSE06, relaxed": 1.61}, "barrier's_range_across_methods": {"eV": 0.32, "percent_of_their_mean": 20}, "zero-point_change_eV": -0.06, "rates": {"100 °C": {"prefactor_THz": 14.0, "log10_of_the_rate_per_second": {"r²SCAN": -6.8, "HSE06": -8.4, "DD-PBE0": -8.7, "HISS": -11.1, "HSE06, relaxed": -8.6}, "range_in_decades": 4.3}, "250 °C": {"prefactor_THz": 11.0, "log10_of_the_rate_per_second": {"r²SCAN": -1.2, "HSE06": -2.4, "DD-PBE0": -2.5, "HISS": -4.2, "HSE06, relaxed": -2.5}, "range_in_decades": 3.0}, "400 °C": {"prefactor_THz": 9.7, "log10_of_the_rate_per_second": {"r²SCAN": 1.9, "HSE06": 1.0, "DD-PBE0": 0.9, "HISS": -0.4, "HSE06, relaxed": 0.9}, "range_in_decades": 2.4}}}]}, {"charge": "0", "start": {"vacant_O_site_in_the_perfect_film": {"its_metals_(and_how_many_O_each_has)": "Zn at 1.99 Å (4 O), In at 2.09 Å (5 O), In at 2.16 Å (5 O), In at 2.34 Å (6 O)", "Bader_charge_e": -1.29, "electron's_potential_energy_over_the_mean_at_O_eV": 0.42}, "trapped_electrons": {"of_the_highest_filled_level": "Zn with 3 O has 15% (and gains 0.43 e), In with 4 O has 12% (and gains 0.42 e), In with 4 O has 5% (and gains 0.17 e)", "closest_of_those_metals": "Zn–In at 2.83 Å, against 3.42 in the perfect film"}}, "search": "12 relaxations at neighbouring places, 12 NEBs and 10 saddles", "ionising": "It can give electrons to the conduction band. In r²SCAN the lowest such way found has its top 0.00 eV over the start. That is only an upper bound, and has no rate, since the band lies well over its true edge at this k-point.", "hops": "None with a converged saddle and its electrons trapped all the way was found within about 3.5 eV, which doesn't show that there is none."}], "note_on_the_runs": "A run of rough relaxations has up to four, with the time of all and the steps of the longest.", "run_times": ["rough r²SCAN relaxations of a search, in our DFT code, 6 runs (170 atoms): 284 to 475 s each on 8 vCPUs (AMD EPYC).", "rough r²SCAN bands, with their saddles and descents, in our DFT code, 30 runs (170 atoms): 144 to 1,477 s each on 8 vCPUs (AMD EPYC).", "r²SCAN saddle search and single point, in our DFT code, 3 runs (170 atoms): 303 to 391 s each on 8 vCPUs (AMD EPYC).", "single points in HSE06, DD-PBE0, HISS, with the search for lower states, in our DFT code, 5 runs (170 atoms): 43 to 55 s each on one H200.", "HSE06 saddle search and single point, in our DFT code, 3 runs (170 atoms): 35 to 41 s each on one H200.", "r²SCAN relaxation and single point, in our DFT code, 4 runs (170 atoms): 222 to 379 s each on 8 vCPUs (AMD EPYC, Intel Xeon).", "HSE06 relaxation and single point, in our DFT code, 3 runs (170 atoms): 21 to 35 s each on one H200.", "the whole cell's rough r²SCAN force constants, by finite differences, in our DFT code (170 atoms): 201 s on one H100.", "the whole cell's rough r²SCAN force constants, by finite differences, in our DFT code, 3 runs (170 atoms): 164 to 170 s each on one H200.", "single points in HSE06, DD-PBE0, HISS, with the search for lower states, in our DFT code (170 atoms): 44 s on one H100.", "single point with r²SCAN, then the RPA, in our DFT code (170 atoms): 98 s on one H200.", "single point with r²SCAN, then the RPA, in our DFT code (170 atoms): 102 s on one H100."]}